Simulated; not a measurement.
{"property": "nucleation of a metal on a surface: a small cluster, flat against heaped", "metal": "In", "atoms": 4, "substrate": "bare β-Mo₂N(001)", "series": ["In clusters on bare β-Mo₂N(001), by the number of atoms", "Clusters of 4 atoms on bare β-Mo₂N(001), by the metal", "Clusters of 4 In atoms, by the substrate"], "slab": "The slab was cut from the bulk crystal, with 4 atomic layers. The lowest 2 are held at the bulk's places. Its cell has 96 atoms. In r²SCAN+rVV10 this slab is slightly lower with weak magnetic moments, which may be an artefact of the functional.", "method": "Plane-wave PAW DFT, with a dipole correction, a 3×3 k-mesh and 0.15 eV of Gaussian smearing, from which the energies are extrapolated to none. PBEsol (cutoff 510 eV) chose the structures. r²SCAN+rVV10 (510 eV) and RPBE (510 eV) relaxed those again wherever they give a value, with no wider search. All are on r²SCAN+rVV10's lattice. In the DFT code each final energy had a search for lower electronic states with collinear spins, which doesn't try every magnetic order. There is no spin–orbit, zero-point or thermal term, and no vibrations were calculated. The free atom is in each method's lowest state, which needn't be the real atom's.", "search": "The learned potentials PET-MAD-S v1.6.0 and PET-OMat-S v1.0.0 (with D3) and a third one relaxed 450 random, grown and altered starts, and any that split or came within 4.3 Å of its periodic image was dropped. PBEsol at 450 eV on a 2×2 k-mesh shifted off Γ began to relax 16 of their low structures, and went on with 5, of which 2 had the full settings. A potential also chose some of the relaxations' steps, but every structure here ends on DFT's own forces (at most 0.06 eV/Å, or 0.08 in the other relaxed methods).", "definitions": "A cluster is heaped if an atom sits on top of others, or stands over 1.2 Å above one and clearly further from the slab, so an upright one counts. Any other is called flat, and can be tilted, puckered or even three-dimensional. Either may be a saddle. One under which a bond of the slab has parted counts apart, as reacted. Reactions, alloying and defects weren't searched for. But for their difference, the energies are of the lower of flat and heaped, and a positive binding is a gain.", "known_errors": "This method missed our own marks against measurements. In r²SCAN+rVV10, dimers' binding on metals had a median error of 47% (0.09 eV; always guessing the measured median gives 34%), too strong in 6 of 14, with the right sign in 10 of 11 changes over 0.1 eV. Lone atoms' binding, nearly all on metals, had a median error of 26% (0.53 eV; always guessing the measured median gives 15%), too strong in 21 of 26, with the right sign in 48 of 62 changes over 0.1 eV. Whether the flat cluster of six is the lower gave the observed wetting in 50 of 59 pairs, and wrongly said 'wets' in 9 and 'does not wet' in 0, while guessing that metals alone are wetted gets 50. No nitride, silica or passivated face was among these. A search of twice the effort from another seed, on 25 random pairs of this sort, ended over 0.1 eV lower for 8 of 129 structures and as much higher for 1 (by at most 1.2 eV, or 11% of that one's binding against free atoms). It found 6 forms that the first hadn't, and missed 3. With a denser mesh (and a metal one layer thicker) or a wider sheet, the binding per atom of 12 clusters of four against free atoms moved by at most 0.09 eV (2%). Heaped less flat moved by at most 0.11 eV (10% of its mean size), but for one case whose new search missed the lowest heap, by 2.0 eV.", "doubts": ["Some of these results are doubtful; see the notes after them."], "energies_eV": {"heaped less flat, for the whole cluster (positive if flat is lower)": {"PBEsol": 0.71, "r²SCAN+rVV10": 0.72, "RPBE": 0.36}, "binding per atom, against lone adatoms": {"PBEsol": 0.09, "r²SCAN+rVV10": 0.14, "RPBE": 0.12}, "binding of the last atom, against a lone adatom": {"PBEsol": 0.18, "r²SCAN+rVV10": 0.19, "RPBE": 0.18}, "binding per atom, against free atoms": {"PBEsol": 3.31, "r²SCAN+rVV10": 3.28, "RPBE": 2.3}, "binding against two clusters, of 2 and 2 atoms": {"PBEsol": 0.65, "r²SCAN+rVV10": 0.55, "RPBE": 0.48}}, "agreement_on_the_sign": {"heaped less flat, for the whole cluster (positive if flat is lower)": "all 3 methods agree", "binding per atom, against lone adatoms": "all 3 methods agree"}, "structures_in_PBEsol": {"surface_cell_ang": [[12.01, 0.0], [0.0, 12.01]], "flat": {"shape": "planar", "raised_atoms": 0, "distances_between_neighbours_ang": [3.05, 3.06, 3.3], "each_atom's_nearest_in_the_slab_ang": ["Mo 2.85, Mo 2.86, Mo 2.87, Mo 2.93", "N 2.38", "Mo 2.84, Mo 2.89, Mo 2.90, Mo 2.91", "Mo 2.85, Mo 2.89, Mo 2.89, Mo 2.95"], "heights_over_the_clean_slab's_highest_atom_but_H_ang": [1.66, 2.08, 1.66, 1.68], "largest_move_of_a_slab_atom_but_H_ang": 0.29, "bader_charge_e": 0.07, "atoms'_Hirshfeld_moments_muB": [0.0, 0.0, 0.0, 0.0], "moment_of_the_cell_muB": 0.0, "work_function_eV": 4.08, "binding_within_the_cluster_lifted_off_and_frozen_eV": 4.61, "binding_of_that_frozen_cluster_to_the_slab_eV": 8.62, "distance_to_its_periodic_image_ang": 6.0, "atoms_from_its_middle_ang": ["In -0.05 2.28 -0.11", "In 0.02 -0.99 0.31", "In -2.99 -0.62 -0.11", "In 3.03 -0.67 -0.09"], "nearest_slab_atoms_ang": ["N -0.01 -0.68 -2.06", "Mo -4.49 0.83 -2.04", "Mo 4.45 -2.19 -2.03", "Mo -1.48 3.83 -2.03", "Mo 1.58 0.92 -2.02", "Mo -1.51 0.85 -2.13", "Mo 4.49 0.80 -2.09", "Mo -1.58 -2.27 -2.02", "Mo -4.50 -2.15 -2.08", "Mo 1.46 3.83 -2.08", "Mo 1.51 -2.17 -2.12"]}, "heaped": {"shape": "three-dimensional", "raised_atoms": 1, "distances_between_neighbours_ang": [2.84, 2.84, 3.07, 3.38, 3.38], "each_atom's_nearest_in_the_slab_ang": ["Mo 2.88, Mo 2.89, Mo 2.89, Mo 2.93", "Mo 2.88, Mo 2.89, Mo 2.89, Mo 2.93", "Mo 3.89", "N 2.38"], "heights_over_the_clean_slab's_highest_atom_but_H_ang": [1.68, 1.68, 3.56, 2.05], "largest_move_of_a_slab_atom_but_H_ang": 0.29, "bader_charge_e": 0.04, "atoms'_Hirshfeld_moments_muB": [0.0, 0.0, 0.0, 0.0], "moment_of_the_cell_muB": 0.0, "work_function_eV": 4.13, "binding_within_the_cluster_lifted_off_and_frozen_eV": 5.01, "binding_of_that_frozen_cluster_to_the_slab_eV": 7.51, "distance_to_its_periodic_image_ang": 8.7, "atoms_from_its_middle_ang": ["In -1.07 -1.95 -0.56", "In 1.95 1.07 -0.56", "In 0.50 -0.50 1.32", "In -1.39 1.39 -0.20"], "nearest_slab_atoms_ang": ["N -1.06 1.06 -2.53", "Mo 0.51 2.64 -2.50", "Mo -2.64 -0.51 -2.50", "Mo 3.44 2.52 -2.56", "Mo -2.52 -3.44 -2.56", "Mo 3.46 -0.43 -2.51", "Mo 0.43 -3.46 -2.51", "Mo -2.55 2.55 -2.60", "Mo 0.45 -0.45 -2.57"]}}, "lone_adatom": {"binding_against_the_free_atom_eV": {"PBEsol": 3.21, "r²SCAN+rVV10": 3.14, "RPBE": 2.19}, "in_PBEsol": {"each_atom's_nearest_in_the_slab_ang": ["Mo 2.85, Mo 2.85, Mo 2.86, Mo 2.86"], "heights_over_the_clean_slab's_highest_atom_but_H_ang": [1.62], "largest_move_of_a_slab_atom_but_H_ang": 0.07, "bader_charge_e": -0.02, "atoms'_Hirshfeld_moments_muB": [0.0], "moment_of_the_cell_muB": 0.0, "work_function_eV": 4.05}}, "free_atom's_unpaired_electrons": {"PBEsol": 1.0, "r²SCAN+rVV10": 1.0, "RPBE": 1.0}, "clean_slab_in_PBEsol": {"work_function_eV": 3.91}, "other_runs": "Those of the lone adatom, the clean slab and the other references are in this pair's record of two atoms, and each smaller cluster's in its own.", "notes_on_the_results": {"doubts": ["The clean slab is magnetic in r²SCAN+rVV10, which may be an artefact, and the energies there include whatever of that magnetism the metal quenches."]}, "run_times": ["relaxations with a learned potential, and not DFT, 4 runs (100 atoms): 1 to 21 s each on one shared H100.", "search for a cluster's structures on the learned potential PET-MAD-S v1.6.0 (100 atoms): 624 s on 8 vCPUs (AMD EPYC).", "search for a cluster's structures on the learned potential PET-OMat-S v1.0.0 (100 atoms): 241 s on 8 vCPUs (Intel Xeon).", "PBEsol points of a first look at a cluster, in the DFT code, 6 runs (100 atoms): 68 to 564 s each on 8 vCPUs (AMD EPYC, Intel Xeon).", "PBEsol points of a first look at a cluster (first steps chosen on PET-OMat-S v1.0.0, corrected to them), in the DFT code, 6 runs (100 atoms): 84 to 130 s each on 8 vCPUs (AMD EPYC, Intel Xeon).", "PBEsol points of a first look at a cluster (first steps chosen on PET-MAD-S v1.6.0, corrected to them), in the DFT code, 4 runs (100 atoms): 91 to 196 s each on 8 vCPUs (AMD EPYC, Intel Xeon).", "PBEsol points that relax a cluster (first steps chosen on PET-OMat-S v1.0.0, corrected to them), in the DFT code, 2 runs (100 atoms): 160 to 381 s each on 8 vCPUs (Intel Xeon).", "PBEsol points that relax a cluster (first steps chosen on PET-MAD-S v1.6.0, corrected to them), in the DFT code, 2 runs (100 atoms): 169 to 405 s each on 8 vCPUs (Intel Xeon).", "PBEsol points that relax a cluster, with the search for lower states (first steps chosen on PET-OMat-S v1.0.0, corrected to them), in the DFT code (100 atoms): 422 s on 32 vCPUs (Intel Xeon).", "PBEsol points that relax a cluster, with the search for lower states (first steps chosen on PET-MAD-S v1.6.0, corrected to them), in the DFT code (100 atoms): 345 s on 32 vCPUs (AMD EPYC).", "r²SCAN+rVV10 points that relax a cluster, with the search for lower states (first steps chosen on PET-OMat-S v1.0.0, corrected to them), in the DFT code (100 atoms): 952 s on 32 vCPUs (AMD EPYC).", "RPBE points that relax a cluster, with the search for lower states (first steps chosen on PET-OMat-S v1.0.0, corrected to them), in the DFT code (100 atoms): 334 s on 32 vCPUs (AMD EPYC).", "PBEsol single points of a cluster lifted off its slab, with the search for lower states, in the DFT code, 2 runs (4 atoms): 67 to 289 s each on 8 vCPUs (Intel Xeon).", "r²SCAN+rVV10 points that relax a cluster, with the search for lower states (first steps chosen on PET-MAD-S v1.6.0, corrected to them), in the DFT code (100 atoms): 1,312 s on 32 vCPUs (AMD EPYC).", "RPBE points that relax a cluster, with the search for lower states (first steps chosen on PET-MAD-S v1.6.0, corrected to them), in the DFT code (100 atoms): 394 s on 32 vCPUs (AMD EPYC)."]}